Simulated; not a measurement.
{"property": "how strain changes a point defect's energies", "host": "zinc-blende BN", "formula": "BN", "defect": "C on a site of N paired with Mg on a site of B", "symbol": "C_N–Mg_B", "method": "Plane-wave PAW DFT, in a supercell of 256 sites with one k-point away from Γ, Gaussian smearing of 0.01 eV and no symmetry, at 0 K and without vibrations, dispersion or spin–orbit coupling. Each charge starts from its own lowest site, structure and spin, which a search of many sites, rebonded shapes and random moves had found in r²SCAN and HSE06, without strain and with an older build. HSE06 relaxed the atoms to 0.005 eV/Å without strain, and to 0.01 at each strain of the series. DD-r²SCAN and r²SCAN each moved the atoms again, without strain. Each method has its own lattice and elastic constants, and its cutoff's middle is 510 eV in HSE06, 570 eV in DD-r²SCAN and 570 eV in r²SCAN. DD-r²SCAN is a dielectric-dependent global hybrid on r²SCAN, whose 22.4% of exact exchange is the inverse of r²SCAN's optical permittivity. G₀W₀ gives only the slope of the host's gap, on r²SCAN's orbitals and lattice and among 6×6×6 k-points. Each relaxed cell was searched for lower electronic states, with an open shell's net spin held. A strained one starts from the unstrained structure and magnetic order, so another form may come lower under strain. Dipoles come from the stress less the perfect supercell's, averaged over the defect's own symmetry. Charged formation energies have Kumagai and Oba's correction, with r²SCAN's static permittivity and its slope in the strain. Their dipoles take the band edge's own slope, in place of the program's estimated offset.", "known_error": "Against measurements, and as a share of their mean size, HSE06 missed the volumes of 12 dopants in Si, Ge, GaAs and diamond by 20% on average, the pressure shifts of 16 levels in Si, Ge, GaAs and InP by 19%, and the traceless dipoles of 6 defects in Si and diamond by 26%, with every clear sign right. Most of those levels' shifts are largely the band's own. No other host was checked, and so no oxide or nitride.", "definitions": "Strain and stress are positive in tension. The conventional cell's a lies along x and its b in the plane of x and y, and tensors are listed as xx, yy, zz, yz, xz and xy. The elastic dipole is minus the formation energy's slope in the strain, with the atoms' chemical potentials fixed. The relaxation volume is that energy's slope in the pressure, where 1 Å³ is 6.24 meV/GPa. It's the crystal's change of volume at a fixed number of sites. An atom's listed neighbours are only its nearest, and may leave out bonds that are over about a tenth longer. A charged defect's values depend on where its electrons go, and have the Fermi level tied to the valence band's top unless they name the conduction band. Where a strain splits either edge, dipoles and slopes take its mean, while the series takes the highest valence state and the lowest conduction one. Under biaxial strain the crystal is a film on the named plane with a free face, and under uniaxial stress a bar along the named direction with free sides, both by linear elasticity. Slopes are for the printed orientation under each equivalent plane or direction. The series takes at each sign the one that lowers the energy most, as if the defect could turn. Each charge is oriented and turned by itself, so the difference of two charges' printed slopes needn't be a level's.", "notes": ["By the search it can also take the charge -2, at which it wasn't strained.", "At a biaxial strain of -2% in HSE06, the charge 0 may have changed its form, as an atom moved 0.38 Å and its energy is 75 meV lower than the stresses account for."], "host_crystal": {"space_group": "F-43m", "a_b_c_Å": {"HSE06": [3.596, 3.596, 3.596], "DD-r²SCAN": [3.592, 3.592, 3.592], "r²SCAN": [3.61, 3.61, 3.61]}, "volume_per_atom_Å3": {"HSE06": 5.81, "DD-r²SCAN": 5.79, "r²SCAN": 5.88}, "bulk_modulus_GPa": {"HSE06": 404, "DD-r²SCAN": 411, "r²SCAN": 390}, "elastic_constants_in_HSE06_GPa": {"C11": 841, "C12": 186, "C44": 482}, "band_gap_eV": {"HSE06": 5.8, "DD-r²SCAN": 6.7, "r²SCAN": 5.0}, "gap_under_pressure_meV_per_GPa": {"HSE06": 3.3, "DD-r²SCAN": 3.8, "r²SCAN": 3.3, "G₀W₀": 5.0}, "dipole_to_add_per_unit_charge_for_the_conduction_band_in_HSE06_eV": [1.3, 1.3, 1.3, 0.0, 0.0, 0.0]}, "states": [{"charge": 1, "net_spin_μB": 1, "structure_in_HSE06": {"point_group_within_0.04_Å": "1", "in_words": "One Mg has 3 N at 1.85 to 1.93 Å, 1 C at 1.91 Å and 3 B at 2.37 to 2.45 Å, and lies 0.28 Å from a site of B, which in the perfect crystal has 4 neighbours at a mean 1.56 Å. One C has 3 B at 1.51 to 1.61 Å, 1 N at 1.56 Å and 1 Mg at 1.91 Å, and lies 0.65 Å from a site of N, which in the perfect crystal has 4 neighbours at a mean 1.56 Å. The host's other largest moves are N by 0.43 Å. The largest moments, in μB, are 0.38 on N.", "nearest_atoms_Å": ["C 0.58 0.48 -0.58", "Mg -0.58 -0.48 0.58", "B 1.07 -0.86 -1.08", "N 1.69 0.44 -1.68", "B -0.72 1.22 -1.17", "B 1.16 1.23 0.72", "N -1.74 0.36 1.76", "N -1.73 -1.68 -0.28", "N 0.30 -1.71 1.78"]}, "Bader_charges_and_volumes_in_HSE06": "Mg +1.67 e and 4.1 Å³; C -1.73 e and 9.6 Å³; the perfect host's B +2.24 e and 1.5 Å³; the perfect host's N -2.24 e and 10.1 Å³", "elastic_dipole_eV": {"HSE06": [22.8, 40.9, 24.9, 4.6, 5.4, -1.6], "DD-r²SCAN": [23.2, 41.6, 25.5, 4.9, 5.4, -1.6], "r²SCAN": [22.7, 41.0, 22.7, 3.5, 5.0, -3.5]}, "relaxation_volume_Å3": {"HSE06": 11.7, "DD-r²SCAN": 11.7, "r²SCAN": 11.8}, "relaxation_volume_with_the_Fermi_level_at_the_conduction_band_Å3": {"HSE06": 12.2, "DD-r²SCAN": 12.3, "r²SCAN": 12.4}, "slopes_of_the_formation_energy": {"meV_per_%_of_biaxial_strain": {"(0 0 1)": {"HSE06": -527, "DD-r²SCAN": -537, "r²SCAN": -542}, "(0 1 0)": {"HSE06": -296, "DD-r²SCAN": -307, "r²SCAN": -281}, "(1 0 0)": {"HSE06": -558, "DD-r²SCAN": -571, "r²SCAN": -542}}, "meV_per_%_of_strain_under_uniaxial_stress": {"[1 1 0]": {"HSE06": -250, "DD-r²SCAN": -256, "r²SCAN": -238}, "[1 -1 0]": {"HSE06": -282, "DD-r²SCAN": -287, "r²SCAN": -307}, "[1 0 -1]": {"HSE06": -96, "DD-r²SCAN": -101, "r²SCAN": -92}, "[0 1 1]": {"HSE06": -328, "DD-r²SCAN": -336, "r²SCAN": -307}, "[0 1 -1]": {"HSE06": -236, "DD-r²SCAN": -240, "r²SCAN": -238}, "[1 0 1]": {"HSE06": -203, "DD-r²SCAN": -209, "r²SCAN": -191}}}}, {"charge": 0, "net_spin_μB": 0, "structure_in_HSE06": {"point_group_within_0.04_Å": "3m", "in_words": "One C has 3 B at 1.55 Å and 1 Mg at 1.92 Å, and lies 0.46 Å from a site of N, which in the perfect crystal has 4 neighbours at a mean 1.56 Å. One Mg has 3 N at 1.83 Å and 1 C at 1.92 Å, and lies on a site of B, which in the perfect crystal has 4 neighbours at a mean 1.56 Å.", "nearest_atoms_Å": ["C -0.55 0.55 0.55", "Mg 0.55 -0.55 -0.55", "B -1.23 1.23 -0.67", "B -1.23 -0.67 1.23", "B 0.67 1.23 1.23", "N 1.64 -1.64 0.44", "N -0.44 -1.64 -1.64", "N 1.64 0.44 -1.64"]}, "Bader_charges_and_volumes_in_HSE06": "C -1.82 e and 10.3 Å³; Mg +1.66 e and 4.0 Å³", "elastic_dipole_eV": {"HSE06": [27.3, 27.3, 27.3, -3.3, 3.3, 3.3], "DD-r²SCAN": [27.6, 27.6, 27.6, -3.3, 3.3, 3.3], "r²SCAN": [27.0, 27.0, 27.0, -3.4, 3.4, 3.4]}, "relaxation_volume_Å3": {"HSE06": 10.8, "DD-r²SCAN": 10.8, "r²SCAN": 11.1}, "slopes_of_the_formation_energy": {"meV_per_%_of_biaxial_strain": {"(0 0 1), (0 1 0), (1 0 0)": {"HSE06": -426, "DD-r²SCAN": -434, "r²SCAN": -425}}, "meV_per_%_of_strain_under_uniaxial_stress": {"[1 1 0], [0 1 -1], [1 0 1]": {"HSE06": -248, "DD-r²SCAN": -252, "r²SCAN": -247}, "[1 -1 0], [1 0 -1], [0 1 1]": {"HSE06": -182, "DD-r²SCAN": -186, "r²SCAN": -181}}}}, {"charge": -1, "net_spin_μB": 1, "structure_in_HSE06": {"point_group_within_0.04_Å": "3m", "in_words": "One Mg has 3 N at 1.82 Å and 1 C at 1.86 Å, and lies on a site of B, which in the perfect crystal has 4 neighbours at a mean 1.56 Å. One C has 3 B at 1.53 Å and 1 Mg at 1.86 Å, and lies 0.35 Å from a site of N, which in the perfect crystal has 4 neighbours at a mean 1.56 Å. The largest moments, in μB, are 0.51 on C.", "nearest_atoms_Å": ["Mg 0.54 0.54 0.54", "C -0.54 -0.54 -0.54", "B -1.28 0.58 -1.28", "B -1.28 -1.28 0.58", "B 0.58 -1.28 -1.28", "N 1.60 1.60 -0.49", "N 1.60 -0.49 1.60", "N -0.49 1.60 1.60"]}, "Bader_charges_and_volumes_in_HSE06": "Mg +1.65 e and 3.9 Å³; C -2.19 e and 10.9 Å³", "elastic_dipole_eV": {"HSE06": [29.4, 29.4, 29.4, -2.6, -2.6, -2.6], "DD-r²SCAN": [29.9, 29.9, 29.9, -2.6, -2.6, -2.6], "r²SCAN": [28.8, 28.8, 28.8, -2.5, -2.5, -2.5]}, "relaxation_volume_Å3": {"HSE06": 11.7, "DD-r²SCAN": 11.7, "r²SCAN": 11.8}, "relaxation_volume_with_the_Fermi_level_at_the_conduction_band_Å3": {"HSE06": 11.1, "DD-r²SCAN": 11.1, "r²SCAN": 11.3}, "slopes_of_the_formation_energy": {"meV_per_%_of_biaxial_strain": {"(0 0 1), (0 1 0), (1 0 0)": {"HSE06": -459, "DD-r²SCAN": -469, "r²SCAN": -455}}, "meV_per_%_of_strain_under_uniaxial_stress": {"[1 1 0], [0 1 1], [1 0 1]": {"HSE06": -206, "DD-r²SCAN": -211, "r²SCAN": -204}, "[1 -1 0], [1 0 -1], [0 1 -1]": {"HSE06": -257, "DD-r²SCAN": -263, "r²SCAN": -254}}}}], "levels": [{"transition": "(+1/0)", "notes": ["In r²SCAN it lies outside the gap."], "above_the_valence_band_eV": {"HSE06": 0.05, "DD-r²SCAN": 0.37, "r²SCAN": -0.39}, "growth_of_its_distance_from_the_valence_band_meV_per_GPa": {"HSE06": -6, "DD-r²SCAN": -6, "r²SCAN": -5}, "growth_of_its_distance_from_the_conduction_band_meV_per_GPa": {"HSE06": 9, "DD-r²SCAN": 10, "r²SCAN": 8}}, {"transition": "(0/-1)", "above_the_valence_band_eV": {"HSE06": 1.63, "DD-r²SCAN": 1.83, "r²SCAN": 1.08}, "growth_of_its_distance_from_the_valence_band_meV_per_GPa": {"HSE06": 5, "DD-r²SCAN": 5, "r²SCAN": 5}, "growth_of_its_distance_from_the_conduction_band_meV_per_GPa": {"HSE06": -2, "DD-r²SCAN": -2, "r²SCAN": -1}}], "agreement_of_the_methods": "Each of the defect's volumes and slopes has 3 methods. Of the 23 that aren't close to zero, they agree on every sign, and their range is a median 3% of the largest size. They agree on the order of the charges' volumes.", "series_in_HSE06": {"hydrostatic_pressure": {"volume_change_%": [-1.5, 0.0, 1.5], "pressure_GPa": [6.24, 0.0, -5.89], "band_gap_eV": [5.824, 5.805, 5.784], "charge_+1": {"change_in_formation_energy_meV": [445, 0, -443], "the_same_at_the_conduction_band_meV": [465, 0, -463], "mean_distance_from_Mg_to_its_3_nearest_N_Å": [1.875, 1.884, 1.893], "mean_distance_from_C_to_its_3_nearest_B_Å": [1.567, 1.574, 1.581]}, "charge_0": {"change_in_formation_energy_meV": [412, 0, -407], "mean_distance_from_C_to_its_3_nearest_B_Å": [1.543, 1.55, 1.557], "mean_distance_from_Mg_to_its_3_nearest_N_Å": [1.819, 1.827, 1.834]}, "charge_-1": {"change_in_formation_energy_meV": [446, 0, -440], "mean_distance_from_Mg_to_its_3_nearest_N_Å": [1.813, 1.822, 1.831], "mean_distance_from_C_to_its_3_nearest_B_Å": [1.524, 1.531, 1.538]}, "(+1/0)_above_the_valence_band_eV": [0.019, 0.051, 0.088], "(0/-1)_above_the_valence_band_eV": [1.66, 1.626, 1.593]}, "biaxial_strain_on_(0 0 1)_unless_another_is_named": {"strain_%": [-2.0, -1.0, 0.0, 1.0, 2.0], "stress_GPa": [-20.32, -9.8, 0.0, 9.12, 17.6], "volume_change_per_unit_strain": 1.56, "band_gap_eV": [5.566, 5.687, 5.805, 5.522, 5.257], "rise_of_the_valence_top_beyond_its_mean_slope_meV": [110, 52, 0, 95, 186], "what_spin–orbit_coupling_would_add_to_that_rise_meV": [-1, -1, 0, -8, -7], "charge_+1": {"plane": ["(0 1 0)", "(0 1 0)", null, "(1 0 0)", "(1 0 0)"], "change_in_formation_energy_meV": [621, 329, 0, -471, -960], "the_same_at_the_conduction_band_meV": [383, 212, 0, -754, -1507], "mean_distance_from_Mg_to_its_3_nearest_N_Å": [1.862, 1.873, 1.884, 1.893, 1.903], "mean_distance_from_C_to_its_3_nearest_B_Å": [1.562, 1.568, 1.574, 1.582, 1.589]}, "charge_0": {"change_in_formation_energy_meV": [662, 411, 0, -437, -891], "mean_distance_from_C_to_its_3_nearest_B_Å": [1.557, 1.543, 1.55, 1.557, 1.565], "mean_distance_from_Mg_to_its_3_nearest_N_Å": [1.839, 1.819, 1.827, 1.835, 1.843]}, "charge_-1": {"change_in_formation_energy_meV": [797, 405, 0, -558, -1117], "mean_distance_from_Mg_to_its_3_nearest_N_Å": [1.804, 1.813, 1.822, 1.831, 1.84], "mean_distance_from_C_to_its_3_nearest_B_Å": [1.517, 1.524, 1.531, 1.538, 1.545]}, "(+1/0)_above_the_valence_band_eV": [0.092, 0.133, 0.051, 0.086, 0.12], "(0/-1)_above_the_valence_band_eV": [1.762, 1.621, 1.626, 1.505, 1.4]}, "uniaxial_stress_along_[1 1 0]_unless_another_is_named": {"strain_%": [-1.0, 0.0, 1.0], "stress_GPa": [-9.84, 0.0, 9.25], "volume_change_per_unit_strain": 0.79, "band_gap_eV": [5.718, 5.805, 5.655], "rise_of_the_valence_top_beyond_its_mean_slope_meV": [53, 0, 47], "what_spin–orbit_coupling_would_add_to_that_rise_meV": [-7, 0, -7], "charge_+1": {"direction": ["[1 0 -1]", null, "[0 1 1]"], "change_in_formation_energy_meV": [141, 0, -289], "the_same_at_the_conduction_band_meV": [55, 0, -438], "mean_distance_from_Mg_to_its_3_nearest_N_Å": [1.877, 1.884, 1.888], "mean_distance_from_C_to_its_3_nearest_B_Å": [1.574, 1.574, 1.58]}, "charge_0": {"direction": ["[1 -1 0]", null, "[1 1 0]"], "change_in_formation_energy_meV": [164, 0, -250], "mean_distance_from_C_to_its_3_nearest_B_Å": [1.549, 1.55, 1.556], "mean_distance_from_Mg_to_its_3_nearest_N_Å": [1.822, 1.827, 1.83]}, "charge_-1": {"direction": ["[1 1 0]", null, "[1 -1 0]"], "change_in_formation_energy_meV": [148, 0, -307], "mean_distance_from_Mg_to_its_3_nearest_N_Å": [1.817, 1.822, 1.826], "mean_distance_from_C_to_its_3_nearest_B_Å": [1.529, 1.531, 1.536]}, "(+1/0)_above_the_valence_band_eV": [0.074, 0.051, 0.091], "(0/-1)_above_the_valence_band_eV": [1.61, 1.626, 1.569]}}, "run_times": ["HSE06 relaxation and search for lower states of the perfect supercell, in the DFT code (256 atoms): 29 s on one H200.", "HSE06 relaxation and search for lower states, in the DFT code, 4 runs (256 atoms): 31 to 40 s each on one H100.", "HSE06 relaxations and searches for lower states under strain of the perfect supercell, in the DFT code (256 atoms): 44 s on one H100.", "HSE06 relaxations and searches for lower states under strain of the perfect supercell, in the DFT code, 7 runs (256 atoms): 42 to 103 s each on one H200.", "HSE06 relaxations and searches for lower states under strain, in the DFT code, 3 runs (256 atoms): 164 to 199 s each on one H100.", "DD-r²SCAN relaxation and search for lower states of the perfect supercell, in the DFT code (256 atoms): 29 s on one H200.", "DD-r²SCAN relaxation and search for lower states, in the DFT code, 3 runs (256 atoms): 35 to 42 s each on one H100.", "r²SCAN relaxation and search for lower states of the perfect supercell, in the DFT code (256 atoms): 100 s on 8 vCPUs (AMD EPYC).", "r²SCAN relaxation and search for lower states, in the DFT code, 3 runs (256 atoms): 221 to 472 s each on 8 vCPUs (AMD EPYC 9755)."]}